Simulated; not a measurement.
{"material": "Pna2₁ BiInO₃(100) on F-43m GaAs(110)", "family": "junctions of semiconductors and insulators", "design": {"substrate": "GaAs", "film": "BiInO3", "fit": 1}, "method": "One abrupt interface between two stoichiometric slabs in vacuum, at 0 K, with the film strained to the substrate. Indices are on the axes of each space group's standard setting. Each crystal was relaxed beforehand in r²SCAN+rVV10 in VASP. The learned potential PET-MAD ranked its faces and endings, and with D3 chose the arrangement, and but for magnetic metals and some other magnets set the film's thinning and inner displacements and each slab's far face, which DFT holds as they are. r²SCAN+rVV10 in our DFT code (PAW, 480 eV, dipole correction) relaxed up to 6 Å on each side of the interface, and the same atoms of each slab alone, for up to three pairs of endings. The values are those of the pair with the highest work of separation less the cost of its two cuts, which is the potential's less what the bare slabs gain in DFT. Band edges are those of the unstrained bulk crystals in HSE06, plus any spin–orbit shift, lined up by the atoms' potentials in each slab's middle, and followed to the interface along any field there. The spin–orbit shifts of BiInO₃ are HSE06's own, on that build. They're how far the whole zone's edges move, against the mean potential, when the coupling is turned on. The spin–orbit shifts of GaAs are from r²SCAN in VASP.", "check_against_measurements": {"summary": "The valence offsets were compared with published measurements on 103 pairs, whatever face was measured, and the conduction offsets on 40, many of them derived from measured gaps. They were 0.91 and 0.93 eV off (root mean square). Half of the valence offsets were within 0.38 eV, but 19 missed by over 1 eV, and the worst by 3.9 eV. Sorted afterwards, those with a face that is said to be made neutral by a partly filled plane, or with a warning of a field, did no better than predicting no change, and those with a gap of over 6 eV were about 1.2 eV off. The work and the dipole are unchecked. About a fifth of the library was added after this comparison: most of its magnets, ordered alloys and semimetals, every crystal of over 24 atoms, and those with Pr, Nd or a noble gas.", "properties": {"valence offset": {"bar": "missed, with a mean error in a change of 0.92 eV, against a bar of 0.35 and 1.76 for predicting no change", "least_change_taken_as_resolved": "0.95 eV"}, "conduction offset": {"bar": "missed, with a mean error in a change of 0.70 eV, against a bar of 0.35 and 1.42 for predicting no change", "least_change_taken_as_resolved": "0.95 eV"}}}, "known_limit": "Our DFT code often warns that a k-mesh, which is shifted off Γ, lacks the crystal's symmetry. For 107 bulk crystals with that warning, the HSE06 gaps were within 0.1 eV of VASP's. Its effect on the slabs is untested.", "warnings": ["Nothing tests how far the two crystals would react in time, or whether this interface could be grown. Other faces, endings or oxygen contents can give very different values."], "caution": "Some of these results are doubtful; see the notes after them.", "substrate": {"formula": "GaAs", "space_group": "F-43m", "lattice_lengths_A": [5.65, 5.65, 5.65], "face": "(110)", "cells_in_the_ending": 1, "outer_planes_before_relaxing": "GaAs, GaAs at 2.0 Å", "on_the_relaxed_bare_face": "each element's outermost atom lies at a depth of 0.0 Å for As and 0.7 Å for Ga", "hse06_gap_eV": 1.31, "r2scan_rvv10_gap_without_spin_orbit_coupling_eV": 1.02, "spin_orbit_coupling_included": true, "bare_ionisation_energy_eV": 5.17, "bare_electron_affinity_eV": 3.86}, "film": {"formula": "BiInO3", "space_group": "Pna2_1", "lattice_lengths_A": [5.972, 5.618, 8.322], "face": "(100)", "cells_in_the_ending": 1, "outer_planes_before_relaxing": "O₂, BiO at 0.9 Å, In₂O at 1.3 Å, Bi at 1.6 Å", "on_the_relaxed_bare_face": "each element's outermost atom lies at a depth of 0.0 Å for O, 0.5 Å for Bi and 1.1 Å for In", "note": "The lattice lengths are the unstrained crystal's, and the bare levels the strained film's.", "hse06_gap_eV": 3.68, "r2scan_rvv10_gap_without_spin_orbit_coupling_eV": 3.42, "spin_orbit_coupling_included": true, "bare_ionisation_energy_eV": 6.77, "bare_electron_affinity_eV": 3.09}, "fit": "1 cell of BiInO₃(100) on 2 of GaAs(110), with [010] along [001], in 45.1 Å² and 118 atoms; the film is strained by +0.6% and −4.0% in the plane and +1.6% along its normal", "values": {"valence_offset_eV": -1.94, "conduction_offset_eV": 0.43, "work_of_separation_J_per_m2": 1.25, "shortest_distance_across_A": 1.89, "interface_dipole_eV": -0.34, "alignment": "straddling (type I), with the lower conduction edge in GaAs and the higher valence edge in GaAs"}, "standard_errors": {}, "definitions": {"valence_offset_eV": "The film's valence edge less the substrate's.", "conduction_offset_eV": "The film's conduction edge less the substrate's.", "work_of_separation_J_per_m2": "The energy to part the interface into two relaxed slabs, with the film still strained.", "shortest_distance_across_A": "The shortest distance between an atom of the substrate and one of the film.", "interface_dipole_eV": "How far joining raises the film's levels against the substrate's, from where a common vacuum level puts them."}, "search": ["the learned potential PET-MAD, with D3's dispersion, relaxed 32 placings, and has a work of separation of 1.17 J/m² for this one", "GaAs ends, before relaxing and in one cell of its face, in GaAs, GaAs at 2.0 Å", "BiInO₃ ends, before relaxing and in one cell of its face, in O₂, BiO at 0.9 Å, In₂O at 1.3 Å, Bi at 1.6 Å"], "other_endings": [], "bonding": "shortest distance across 1.89 Å (O–Ga, the film's atom first); contacts within 1.17 times their covalent radii and 0.7 Å of both atoms' shortest: O–Ga 4.4 per nm² at 1.89–1.90 Å, Bi–As 4.4 per nm² at 2.90–3.06 Å", "structure": {"cell_A": [[0.0, 5.65, 0.0], [-7.99, 0.0, 0.0], [0.0, 0.0, 57.6]], "symbols": "Ga As Ga As Ga As Ga As Ga As Ga As Ga As Ga As Ga As Ga As Ga As Ga As Ga As Ga As Ga As Ga As Ga As Ga As Ga As Ga As Ga As Ga As Ga As Ga As O O Bi O In In O Bi O O O O Bi O In In O Bi O O O O Bi O In In O Bi O O O O Bi O In In O Bi O O O O Bi O In In O Bi O O O O Bi O In In O Bi O O O O Bi O In In O Bi O O", "substrate_atoms": 48, "positions_from_the_learned_potential_A": [[-2.0, 2.42, 7.39], [-4.0, 1.23, 6.72], [-4.0, 0.01, 8.88], [-2.0, 4.25, 8.98], [-2.0, 2.81, 10.97], [-4.0, 1.39, 10.94], [-3.99, 0.0, 12.96], [-2.0, 4.24, 12.96], [-2.0, 2.82, 14.95], [-3.99, 1.41, 14.95], [-3.99, 0.0, 16.95], [-2.0, 4.24, 16.95], [-2.0, 2.82, 18.95], [-3.99, 1.41, 18.95], [-3.99, 0.0, 20.95], [-2.0, 4.24, 20.95], [-2.0, 2.82, 22.94], [-3.99, 1.41, 22.94], [-3.97, 5.64, 24.93], [-1.99, 4.22, 24.95], [-1.99, 2.87, 27.01], [-3.99, 1.43, 26.9], [-4.05, 5.61, 28.82], [-2.0, 4.26, 29.03], [-6.0, 2.42, 7.39], [-0.01, 1.23, 6.72], [-0.0, 0.01, 8.88], [-6.0, 4.25, 8.98], [-5.99, 2.81, 10.97], [-0.0, 1.39, 10.94], [-7.99, 0.0, 12.96], [-5.99, 4.24, 12.96], [-5.99, 2.82, 14.95], [0.0, 1.41, 14.95], [0.0, 0.0, 16.95], [-5.99, 4.24, 16.95], [-5.99, 2.82, 18.95], [-7.99, 1.41, 18.95], [-7.99, 0.0, 20.95], [-5.99, 4.24, 20.95], [-5.99, 2.82, 22.94], [0.0, 1.41, 22.94], [-0.02, 0.0, 24.94], [-5.99, 4.26, 24.92], [-5.99, 2.81, 26.88], [-7.99, 1.42, 26.93], [-7.95, 5.62, 28.89], [-5.99, 4.06, 28.93], [-0.36, 3.35, 50.88], [-3.87, 3.33, 50.8], [-6.09, 2.43, 50.36], [-2.12, 0.33, 50.35], [-0.21, 5.14, 49.81], [-4.0, 5.13, 49.76], [-6.11, 4.45, 49.68], [-2.07, 2.44, 49.82], [-7.59, 1.37, 48.95], [-4.71, 1.33, 48.87], [-0.63, 4.18, 47.96], [-3.79, 4.27, 47.82], [-6.06, 5.19, 47.17], [-2.14, 1.57, 47.24], [-0.13, 2.31, 46.97], [-4.11, 2.32, 46.96], [-6.14, 3.04, 46.63], [-2.02, 5.11, 46.52], [-7.79, 0.44, 45.87], [-4.68, 0.57, 45.7], [-0.69, 3.4, 45.11], [-3.91, 3.23, 44.89], [-5.92, 2.32, 44.22], [-2.13, 0.21, 44.17], [-0.09, 5.17, 43.89], [-4.09, 5.15, 43.88], [-6.13, 4.45, 43.59], [-1.93, 2.34, 43.55], [-7.9, 1.44, 42.88], [-4.69, 1.27, 42.66], [-0.69, 4.1, 42.07], [-3.91, 4.26, 41.86], [-5.92, 5.17, 41.18], [-2.14, 1.63, 41.14], [-0.1, 2.33, 40.86], [-4.09, 2.34, 40.84], [-6.13, 3.04, 40.56], [-1.93, 5.14, 40.52], [-7.9, 0.41, 39.84], [-4.68, 0.57, 39.63], [-0.69, 3.4, 39.04], [-3.91, 3.23, 38.83], [-5.92, 2.32, 38.15], [-2.13, 0.21, 38.11], [-0.09, 5.17, 37.83], [-4.09, 5.15, 37.81], [-6.13, 4.45, 37.52], [-1.93, 2.34, 37.48], [-7.9, 1.44, 36.81], [-4.69, 1.27, 36.59], [-0.69, 4.1, 36.01], [-3.86, 4.21, 35.81], [-6.0, 5.18, 35.17], [-2.16, 1.7, 35.05], [-0.09, 2.37, 34.74], [-4.18, 2.35, 34.73], [-6.14, 3.08, 34.47], [-2.07, 5.21, 34.61], [-7.87, 0.4, 33.94], [-4.53, 0.48, 33.79], [-0.65, 3.22, 32.72], [-3.82, 3.11, 32.43], [-5.91, 2.45, 31.33], [-2.11, 0.16, 32.21], [-0.07, 5.18, 32.05], [-4.12, 5.19, 31.99], [-6.1, 4.57, 31.87], [-2.03, 2.22, 31.3], [-7.9, 0.97, 30.49], [-4.22, 0.98, 30.41]], "relaxed_positions_A": [[-2.0, 2.42, 7.39], [-4.0, 1.23, 6.72], [-4.0, 0.01, 8.88], [-2.0, 4.25, 8.98], [-2.0, 2.81, 10.97], [-4.0, 1.39, 10.94], [-3.99, 0.0, 12.96], [-2.0, 4.24, 12.96], [-2.0, 2.82, 14.95], [-3.99, 1.41, 14.95], [-3.99, 0.0, 16.95], [-2.0, 4.24, 16.95], [-2.0, 2.82, 18.95], [-3.99, 1.41, 18.95], [-3.99, 0.0, 20.95], [-2.0, 4.24, 20.95], [-2.0, 2.82, 22.94], [-3.99, 1.41, 22.94], [-3.97, 5.64, 24.93], [-1.99, 4.21, 24.96], [-1.99, 2.87, 27.03], [-3.99, 1.43, 26.91], [-4.06, 5.63, 28.84], [-2.01, 4.29, 29.04], [-6.0, 2.42, 7.39], [-0.01, 1.23, 6.72], [-0.0, 0.01, 8.88], [-6.0, 4.25, 8.98], [-5.99, 2.81, 10.97], [-0.0, 1.39, 10.94], [-7.99, 0.0, 12.96], [-5.99, 4.24, 12.96], [-5.99, 2.82, 14.95], [0.0, 1.41, 14.95], [0.0, 0.0, 16.95], [-5.99, 4.24, 16.95], [-5.99, 2.82, 18.95], [-7.99, 1.41, 18.95], [-7.99, 0.0, 20.95], [-5.99, 4.24, 20.95], [-5.99, 2.82, 22.94], [0.0, 1.41, 22.94], [-0.02, 0.0, 24.94], [-5.99, 4.26, 24.92], [-5.99, 2.81, 26.88], [-7.99, 1.42, 26.94], [-7.95, 5.63, 28.91], [-5.99, 4.07, 28.95], [-0.36, 3.34, 50.87], [-3.87, 3.32, 50.8], [-6.09, 2.42, 50.36], [-2.12, 0.32, 50.34], [-0.21, 5.13, 49.81], [-4.0, 5.12, 49.76], [-6.11, 4.44, 49.68], [-2.07, 2.44, 49.82], [-7.59, 1.36, 48.95], [-4.71, 1.32, 48.87], [-0.63, 4.18, 47.96], [-3.79, 4.26, 47.82], [-6.06, 5.19, 47.17], [-2.13, 1.56, 47.24], [-0.13, 2.3, 46.96], [-4.1, 2.31, 46.95], [-6.14, 3.03, 46.63], [-2.02, 5.11, 46.52], [-7.79, 0.44, 45.87], [-4.68, 0.56, 45.7], [-0.69, 3.39, 45.11], [-3.91, 3.23, 44.89], [-5.92, 2.31, 44.22], [-2.13, 0.21, 44.17], [-0.09, 5.16, 43.89], [-4.09, 5.15, 43.88], [-6.13, 4.45, 43.59], [-1.93, 2.34, 43.55], [-7.9, 1.43, 42.87], [-4.69, 1.26, 42.66], [-0.69, 4.09, 42.07], [-3.9, 4.25, 41.86], [-5.92, 5.17, 41.18], [-2.14, 1.63, 41.14], [-0.1, 2.32, 40.86], [-4.09, 2.34, 40.84], [-6.13, 3.03, 40.56], [-1.93, 5.13, 40.52], [-7.9, 0.41, 39.84], [-4.68, 0.56, 39.63], [-0.69, 3.39, 39.04], [-3.91, 3.23, 38.82], [-5.92, 2.31, 38.15], [-2.13, 0.21, 38.1], [-0.09, 5.16, 37.83], [-4.09, 5.15, 37.81], [-6.13, 4.45, 37.52], [-1.93, 2.34, 37.48], [-7.9, 1.43, 36.81], [-4.69, 1.26, 36.59], [-0.69, 4.09, 36.01], [-3.87, 4.2, 35.82], [-5.99, 5.17, 35.16], [-2.16, 1.69, 35.05], [-0.09, 2.37, 34.73], [-4.17, 2.35, 34.72], [-6.13, 3.08, 34.46], [-2.06, 5.22, 34.6], [-7.89, 0.4, 33.93], [-4.51, 0.48, 33.79], [-0.63, 3.21, 32.71], [-3.82, 3.1, 32.45], [-5.92, 2.45, 31.35], [-2.11, 0.13, 32.2], [-0.07, 5.18, 32.04], [-4.12, 5.19, 31.98], [-6.1, 4.57, 31.88], [-2.04, 2.22, 31.3], [-7.91, 1.0, 30.5], [-4.22, 1.0, 30.43]], "largest_force_eV_per_A": 0.068}, "notes_on_the_results": {"warnings": ["The comparison with measurements had no search of the whole zone, and took every spin–orbit shift from r²SCAN, so it doesn't test how the edges of BiInO₃ are found here."]}, "run_times": ["structure search with the learned potential PET-MAD and D3 (118 atoms): 350 s on 16 vCPUs (Intel Xeon).", "r²SCAN+rVV10 potentials and edges of a bulk crystal in our DFT code, 2 runs (2 to 20 atoms): 9 to 10 s each on 16 vCPUs (AMD EPYC, Intel Xeon).", "HSE06 band edges of a bulk crystal in our DFT code (2 atoms): 11 s on 16 vCPUs (Intel Xeon).", "HSE06 band edges of a bulk crystal in our DFT code (20 atoms): 13 s on 60 vCPUs (AMD EPYC).", "r²SCAN+rVV10 relaxation of a slab in our DFT code, 3 runs (48 to 118 atoms): 21 to 264 s each on 16 vCPUs (AMD EPYC).", "r²SCAN+rVV10 single point of a slab in our DFT code, 3 runs (48 to 118 atoms): 32 to 238 s each on 16 vCPUs (AMD EPYC, Intel Xeon).", "HSE06 band edges of GaAs, at listed points and over the zone, in our DFT code (2 atoms): 12 s on 16 vCPUs (AMD EPYC).", "HSE06 band edges of BiInO₃, at listed points and over the zone, in our DFT code (20 atoms): 39 s on 16 vCPUs (Intel Xeon).", "HSE06 band edges of BiInO₃ over the zone, without and with spin–orbit coupling, each started from r²SCAN, in our DFT code (20 atoms): 426 s on 16 vCPUs (Intel Xeon)."]}